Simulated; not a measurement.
{"property": "nucleation of a metal on a surface: a small cluster, flat against heaped", "metal": "Bi", "atoms": 2, "substrate": "Ti(0001)", "series": ["Bi clusters on Ti(0001), by the number of atoms", "Clusters of 2 atoms on Ti(0001), by the metal", "Clusters of 2 Bi atoms, by the substrate"], "slab": "The slab was cut from the bulk crystal, and its lowest 32 atoms are held. Its cell has 64 atoms.", "method": "Plane-wave PAW DFT, with a dipole correction, a 3×3 k-mesh and 0.15 eV of Gaussian smearing, from which the energies are extrapolated to none. PBEsol (cutoff 420 eV) chose the structures. r²SCAN+rVV10 (450 eV) and RPBE (420 eV) relaxed those again wherever they give a value, with no wider search. Each of these has its own lattice constant, with r²SCAN+rVV10's c/a. In the DFT code each final energy had a search for lower electronic states with collinear spins, which doesn't try every magnetic order. There is no spin–orbit, zero-point or thermal term, and no vibrations were calculated. The free atom is in each method's lowest state, which needn't be the real atom's.", "search": "The learned potentials PET-MAD-S v1.6.0 and PET-OMat-S v1.0.0 (with D3) relaxed 200 random, grown and altered starts, and any that split or came within 4.3 Å of its periodic image was dropped. PBEsol at 420 eV on a 2×2 k-mesh shifted off Γ began to relax 7 of their low structures, and went on with 6, of which 3 had the full settings. A potential also chose some of the relaxations' steps, but every structure here ends on DFT's own forces (at most 0.06 eV/Å, or 0.08 in the other relaxed methods).", "definitions": "A cluster is heaped if an atom sits on top of others, or stands over 1.2 Å above one and clearly further from the slab, so an upright one counts. Any other is called flat, and can be tilted, puckered or even three-dimensional. Either may be a saddle. One under which a bond of the slab has parted counts apart, as reacted. Reactions, alloying and defects weren't searched for. But for their difference, the energies are of the lower of flat and heaped, and a positive binding is a gain.", "known_errors": "This method missed our own marks against measurements. In r²SCAN+rVV10, dimers' binding on metals had a median error of 47% (0.09 eV; always guessing the measured median gives 34%), too strong in 6 of 14, with the right sign in 10 of 11 changes over 0.1 eV. Lone atoms' binding, nearly all on metals, had a median error of 26% (0.53 eV; always guessing the measured median gives 15%), too strong in 21 of 26, with the right sign in 48 of 62 changes over 0.1 eV. Whether the flat cluster of six is the lower gave the observed wetting in 50 of 59 pairs, and wrongly said 'wets' in 9 and 'does not wet' in 0, while guessing that metals alone are wetted gets 50. No nitride, silica or passivated face was among these. A search of twice the effort from another seed, on 25 random pairs of this sort, ended over 0.1 eV lower for 8 of 129 structures and as much higher for 1 (by at most 1.2 eV, or 11% of that one's binding against free atoms). It found 6 forms that the first hadn't, and missed 3. With a denser mesh (and a metal one layer thicker) or a wider sheet, the binding per atom of 12 clusters of four against free atoms moved by at most 0.09 eV (2%). Heaped less flat moved by at most 0.11 eV (10% of its mean size), but for one case whose new search missed the lowest heap, by 2.0 eV.", "doubts": ["Some of these results are doubtful; see the notes after them."], "energies_eV": {"binding per atom, against lone adatoms": {"PBEsol": 0.05, "RPBE": 0.02}, "binding of the last atom, against a lone adatom": {"PBEsol": 0.1, "RPBE": 0.04}, "binding per atom, against free atoms": {"PBEsol": 4.53, "RPBE": 3.62}}, "agreement_on_the_sign": {"binding per atom, against lone adatoms": "too close to tell, as a value is within 0.04 eV of zero"}, "changes_of_form": ["In r²SCAN+rVV10 the flat cluster fell apart."], "forms_not_found": {"heaped": "Of the heaped structures that PBEsol followed, 2 became flat."}, "structures_in_PBEsol": {"surface_cell_ang": [[11.6, 0.0], [5.8, 10.05]], "flat": {"shape": "a line", "raised_atoms": 0, "distances_between_neighbours_ang": [3.28], "each_atom's_nearest_in_the_slab_ang": ["Ti 2.72, Ti 3.04, Ti 3.08", "Ti 2.72, Ti 3.05, Ti 3.10"], "heights_over_the_clean_slab's_highest_atom_but_H_ang": [2.31, 2.24], "largest_move_of_a_slab_atom_but_H_ang": 0.34, "atoms'_Hirshfeld_moments_muB": [0.0, 0.0], "moment_of_the_cell_muB": 14.9, "work_function_eV": 4.38, "binding_within_the_cluster_lifted_off_and_frozen_eV": 1.78, "binding_of_that_frozen_cluster_to_the_slab_eV": 7.27, "distance_to_its_periodic_image_ang": 8.9, "atoms_from_its_middle_ang": ["Bi -1.42 -0.81 0.03", "Bi 1.42 0.81 -0.03"], "nearest_slab_atoms_ang": ["Ti 2.16 1.36 -2.60", "Ti -2.32 -1.23 -2.50", "Ti 0.60 -1.16 -2.21", "Ti -0.79 1.24 -2.17"]}}, "lone_adatom": {"binding_against_the_free_atom_eV": {"PBEsol": 4.48, "r²SCAN+rVV10": 4.09, "RPBE": 3.6}, "in_PBEsol": {"each_atom's_nearest_in_the_slab_ang": ["Ti 2.81, Ti 2.81, Ti 3.02"], "heights_over_the_clean_slab's_highest_atom_but_H_ang": [2.13], "largest_move_of_a_slab_atom_but_H_ang": 0.24, "atoms'_Hirshfeld_moments_muB": [0.0], "moment_of_the_cell_muB": 15.3, "work_function_eV": 4.48}}, "free_atom's_unpaired_electrons": {"PBEsol": 3.0, "r²SCAN+rVV10": 3.0, "RPBE": 3.0}, "clean_slab_in_PBEsol": {"work_function_eV": 4.47}, "notes_on_the_results": {"doubts": ["The program questioned the state or energy of the lone adatom in PBEsol (unconfirmed_state), the flat cluster in PBEsol (unconfirmed_state) and the clean slab in PBEsol (unconfirmed_state).", "The clean slab is magnetic in PBEsol, r²SCAN+rVV10 and RPBE, which may be an artefact, and the energies there include whatever of that magnetism the metal quenches."]}, "run_times": ["search for a cluster's structures on the learned potential PET-MAD-S v1.6.0, 2 runs (65 to 66 atoms): 88 to 348 s each on 8 vCPUs (AMD EPYC, Intel Xeon).", "search for a cluster's structures on the learned potential PET-OMat-S v1.0.0, 2 runs (65 to 66 atoms): 64 to 300 s each on 8 vCPUs (AMD EPYC, Intel Xeon).", "PBEsol points of a first look at a cluster (first steps chosen on PET-MAD-S v1.6.0, corrected to them), in the DFT code, 3 runs (65 to 66 atoms): 227 to 404 s each on 8 vCPUs (AMD EPYC 9755, Intel Xeon).", "PBEsol points of a first look at a cluster (first steps chosen on PET-OMat-S v1.0.0, corrected to them), in the DFT code, 7 runs (65 to 66 atoms): 213 to 493 s each on 8 vCPUs (AMD EPYC, AMD EPYC 9755, Intel Xeon).", "PBEsol points that relax a cluster (first steps chosen on PET-MAD-S v1.6.0, corrected to them), in the DFT code, 2 runs (66 atoms): 289 to 298 s each on 8 vCPUs (AMD EPYC).", "PBEsol points that relax a cluster (first steps chosen on PET-OMat-S v1.0.0, corrected to them), in the DFT code (66 atoms): 651 s on 8 vCPUs (AMD EPYC 9755).", "PBEsol points that relax a cluster, with the search for lower states (first steps chosen on PET-OMat-S v1.0.0, corrected to them), in the DFT code, 3 runs (65 to 66 atoms): 1,787 to 3,433 s each on 16 vCPUs (Intel Xeon, Intel Xeon 6975P-C).", "PBEsol points that relax a cluster, with the search for lower states (first steps chosen on PET-MAD-S v1.6.0, corrected to them), in the DFT code, 2 runs (65 to 66 atoms): 2,693 to 2,950 s each on 16 vCPUs (AMD EPYC, Intel Xeon 6975P-C).", "PBEsol points that relax a cluster, with the search for lower states, in the DFT code (66 atoms): 2,630 s on 16 vCPUs (AMD EPYC).", "r²SCAN+rVV10 points that relax a cluster, with the search for lower states (first steps chosen on PET-MAD-S v1.6.0, corrected to them), in the DFT code, 2 runs (65 to 66 atoms): 797 to 905 s each on 16 vCPUs (AMD EPYC).", "RPBE points that relax a cluster, with the search for lower states (first steps chosen on PET-MAD-S v1.6.0, corrected to them), in the DFT code, 2 runs (65 to 66 atoms): 479 to 749 s each on 16 vCPUs (AMD EPYC, Intel Xeon).", "PBEsol single points of a cluster lifted off its slab, with the search for lower states, in the DFT code (2 atoms): 37 s on 8 vCPUs (Intel Xeon).", "r²SCAN+rVV10 relaxation of a bulk metal in the DFT code (2 atoms): 12 s on 8 vCPUs (AMD EPYC).", "r²SCAN+rVV10 relaxation of a clean slab (64 atoms): 1,666 s on 16 vCPUs (AMD EPYC).", "PBEsol relaxation of a bulk metal in the DFT code (2 atoms): 9 s on 8 vCPUs (AMD EPYC).", "PBEsol relaxation of a clean slab, 2 runs (64 atoms): 190 to 1,103 s each on 16 vCPUs (AMD EPYC).", "test of whether clusters break a slab's bonds, on the learned potential PET-MAD-S v1.6.0 (68 atoms): 121 s on 4 vCPUs (AMD EPYC).", "test of whether clusters break a slab's bonds, on the learned potential PET-OMat-S v1.0.0 (68 atoms): 71 s on 4 vCPUs (AMD EPYC).", "RPBE relaxation of a bulk metal in the DFT code (2 atoms): 9 s on 8 vCPUs (AMD EPYC).", "RPBE relaxation of a clean slab, 2 runs (64 atoms): 91 to 288 s each on 16 vCPUs (AMD EPYC).", "PBEsol single point of a clean slab, with the search for lower states, in the DFT code (64 atoms): 1,028 s on 16 vCPUs (AMD EPYC).", "PBEsol states of a free atom in the DFT code (1 atoms): 13 s on 8 vCPUs (AMD EPYC).", "r²SCAN+rVV10 single point of a clean slab, with the search for lower states, in the DFT code (64 atoms): 422 s on 16 vCPUs (AMD EPYC).", "r²SCAN+rVV10 states of a free atom in the DFT code (1 atoms): 44 s on 8 vCPUs (AMD EPYC).", "RPBE single point of a clean slab, with the search for lower states, in the DFT code (64 atoms): 314 s on 16 vCPUs (AMD EPYC).", "RPBE states of a free atom in the DFT code (1 atoms): 14 s on 8 vCPUs (AMD EPYC)."]}